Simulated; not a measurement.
{"formula": "Sr4MgSi2N6", "space_group": "Fddd", "property": "effective masses", "method": {"name": "r²SCAN without spin–orbit coupling or phonons, as the bare bands' conductivity masses, averaged over each edge's carriers at 300 K", "program": "The DFT code and BoltzTraP2 26.3.1", "known_error": "In our tests against HSE06 with spin–orbit coupling, r²SCAN's mean masses were 8% off for the electrons of 12 semiconductors and 13% off for the holes of nine, which were mostly too light."}, "notes": ["A carrier's mass is the harmonic mean over directions.", "The distance to the next band is the least at one k-point, among the states within 0.1 eV of the edge.", "Coordinates of k are in the reciprocal axes of the conventional cell.", "The remaining notes are on the crystal's structure and ground state.", "The gap in r²SCAN is typically 20 to 30% too narrow, by our tests."], "structure": {"origin_choice": 2, "cell": {"a": 7.737, "b": 10.449, "c": 19.828}, "sites": [["Sr", "16g", 0.125, 0.125, 0.2912], ["Sr", "16g", 0.125, 0.125, 0.4741], ["Mg", "8a", 0.125, 0.125, 0.125], ["Si", "16e", 0.4675, 0.125, 0.125], ["N", "16f", 0.125, 0.4979, 0.125], ["N", "32h", 0.0871, 0.3707, 0.4456]], "relaxed_in": "r²SCAN", "starting_structure": "a guess, made by putting other elements into another crystal's structure, and relaxing or resizing it with learned potentials"}, "values": {"electron_mass_mₑ": 0.39, "electron_masses_by_direction_mₑ": {"along a": 0.34, "along b": 0.41, "along c": 0.44}, "electron_density_of_states_mass_mₑ": 0.38, "effective_density_of_conduction_states_at_300_K_per_cm3": 6e+18, "conduction_bottom_at": "Γ", "distance_to_the_next_conduction_band_eV": 0.45, "hole_mass_mₑ": 1.8, "hole_masses_by_direction_mₑ": {"along a": 0.66, "along c": 8.1, "along b": 23}, "hole_density_of_states_mass_mₑ": 5.6, "effective_density_of_valence_states_at_300_K_per_cm3": 3.3e+20, "valence_top_at": "near k = (0.47, 0, 0.01)", "distance_to_the_next_valence_band_eV": 0.0}, "ground_state": {"method": "r²SCAN", "program": "dft", "energy_above_hull_meV_per_atom": 0, "magnetic_order": "none"}, "run_times": {"this_property": ["r²SCAN single point with band energies, 6 runs (26 atoms, 32 k-points): from 11 s (bands at 32 k-points) to 47 s (bands at 320 k-points) on 16 vCPUs (AMD EPYC), summing to 2.9 min.", "r²SCAN single point with band energies (26 atoms, 32 k-points, bands at 1 k-point): 14 s on 4 vCPUs (AMD EPYC).", "BoltzTraP2, band interpolation and Boltzmann transport (26 atoms, 6 bands, 490 irreducible k-points): 16 s on 4 vCPUs (AMD EPYC).", "Together these used 49 vCPU-minutes."]}}